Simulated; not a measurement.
{"material": "C2/c PrNbO₄(22-1) on C2/c MgGeO₃(11-1)", "family": "junctions of semiconductors and insulators", "design": {"substrate": "MgGeO3", "film": "PrNbO4", "fit": 1}, "method": "One abrupt interface between two stoichiometric slabs in vacuum, at 0 K, with the film strained to the substrate. Indices are on the axes of each space group's standard setting. Each crystal was relaxed beforehand in r²SCAN+rVV10 in VASP. The learned potential PET-MAD ranked its faces and endings, and with D3 chose the arrangement, and but for magnetic metals and some other magnets set the film's thinning and inner displacements and each slab's far face, which DFT holds as they are. r²SCAN+rVV10 in our DFT code (PAW, 480 eV, dipole correction) relaxed up to 6 Å on each side of the interface, and the same atoms of each slab alone, for up to three pairs of endings. The values are those of the pair with the highest work of separation less the cost of its two cuts, which is the potential's less what the bare slabs gain in DFT. Band edges are those of the unstrained bulk crystals in HSE06, plus any spin–orbit shift from r²SCAN in VASP, lined up by the atoms' potentials in each slab's middle, and followed to the interface along any field there.", "check_against_measurements": {"summary": "The valence offsets were compared with published measurements on 103 pairs, whatever face was measured, and the conduction offsets on 40, many of them derived from measured gaps. They were 0.91 and 0.93 eV off (root mean square). Half of the valence offsets were within 0.38 eV, but 19 missed by over 1 eV, and the worst by 3.9 eV. Sorted afterwards, those with a face that is said to be made neutral by a partly filled plane, or with a warning of a field, did no better than predicting no change, and those with a gap of over 6 eV were about 1.2 eV off. The work and the dipole are unchecked. About a fifth of the library was added after this comparison: most of its magnets, ordered alloys and semimetals, every crystal of over 24 atoms, and those with Pr, Nd or a noble gas.", "properties": {"valence offset": {"bar": "missed, with a mean error in a change of 0.92 eV, against a bar of 0.35 and 1.76 for predicting no change", "least_change_taken_as_resolved": "0.95 eV"}, "conduction offset": {"bar": "missed, with a mean error in a change of 0.70 eV, against a bar of 0.35 and 1.42 for predicting no change", "least_change_taken_as_resolved": "0.95 eV"}}}, "warnings": ["The 4f electrons of Pr are held in the core, as for a trivalent atom, by pslibrary's PAW files with an added f projector that was set by agreement with VASP.", "In real PrNbO₄, 4f levels can lie inside this gap, which may then be narrower by over 1 eV, with a higher valence edge, and neither code has them.", "Nothing tests how far the two crystals would react in time, or whether this interface could be grown. Other faces, endings or oxygen contents can give very different values."], "caution": "Some of these results are doubtful; see the notes after them.", "substrate": {"formula": "MgGeO3", "space_group": "C2/c", "lattice_lengths_A": [9.559, 8.865, 5.145], "face": "(11-1)", "cells_in_the_ending": 1, "outer_planes_before_relaxing": "GeO, MgO at 0.7 Å, GeO₂ at 1.3 Å, O₂ at 1.9 Å (the cut goes through a plane of Ge₂O₂, and leaves it partly filled, with GeO)", "on_the_relaxed_bare_face": "each element's outermost atom lies at a depth of 0.0 Å for O, 0.5 Å for Mg and 0.7 Å for Ge", "hse06_gap_eV": 4.59, "r2scan_rvv10_gap_without_spin_orbit_coupling_eV": 3.4, "spin_orbit_coupling_included": true, "bare_ionisation_energy_eV": 8.29, "bare_electron_affinity_eV": 3.7}, "film": {"formula": "PrNbO4", "space_group": "C2/c", "lattice_lengths_A": [7.299, 11.378, 5.19], "face": "(22-1)", "cells_in_the_ending": 1, "outer_planes_before_relaxing": "O, O₃ at 1.1 Å, Pr₂Nb₂ at 1.7 Å, O₃ at 2.3 Å", "on_the_relaxed_bare_face": "each element's outermost atom lies at a depth of 0.0 Å for O, 1.7 Å for Nb and 1.8 Å for Pr", "note": "The lattice lengths are the unstrained crystal's, and the bare levels the strained film's.", "hse06_gap_eV": 5.24, "r2scan_rvv10_gap_without_spin_orbit_coupling_eV": 4.17, "spin_orbit_coupling_included": true, "bare_ionisation_energy_eV": 7.98, "bare_electron_affinity_eV": 2.74}, "fit": "1 cell of PrNbO₄(22-1) on 1 of MgGeO₃(11-1), with [1-10] along [1-10], in 50.5 Å² and 172 atoms; the film is strained by −0.7% and −3.6% in the plane and +4.0% along its normal", "values": {"valence_offset_eV": 1.21, "conduction_offset_eV": 1.86, "work_of_separation_J_per_m2": 1.39, "shortest_distance_across_A": 1.93, "interface_dipole_eV": 0.9, "alignment": "staggered (type II), with the lower conduction edge in MgGeO₃ and the higher valence edge in PrNbO₄"}, "standard_errors": {}, "definitions": {"valence_offset_eV": "The film's valence edge less the substrate's.", "conduction_offset_eV": "The film's conduction edge less the substrate's.", "work_of_separation_J_per_m2": "The energy to part the interface into two relaxed slabs, with the film still strained.", "shortest_distance_across_A": "The shortest distance between an atom of the substrate and one of the film.", "interface_dipole_eV": "How far joining raises the film's levels against the substrate's, from where a common vacuum level puts them."}, "search": ["the learned potential PET-MAD, with D3's dispersion, relaxed 32 placings, and has a work of separation of 1.40 J/m² for this one", "MgGeO₃ ends, before relaxing and in one cell of its face, in GeO, MgO at 0.7 Å, GeO₂ at 1.3 Å, O₂ at 1.9 Å (the cut goes through a plane of Ge₂O₂, and leaves it partly filled, with GeO)", "PrNbO₄ ends, before relaxing and in one cell of its face, in O, O₃ at 1.1 Å, Pr₂Nb₂ at 1.7 Å, O₃ at 2.3 Å", "the potential has no spin, and was given La in place of Pr"], "other_endings": [], "bonding": "shortest distance across 1.93 Å (O–Mg, the film's atom first); contacts within 1.17 times their covalent radii and 0.7 Å of both atoms' shortest: O–Mg 4.0 per nm² at 1.93–2.00 Å, Pr–O 5.9 per nm² at 2.46–2.67 Å, Nb–O 2.0 per nm² at 2.59 Å", "structure": {"cell_A": [[6.518, 0.0, 0.0], [0.194, 7.746, 0.0], [0.0, 0.0, 53.76]], "symbols": "O Ge O Mg O O Ge O O Mg Mg O O Ge O O Mg O O Ge Ge O O Mg O O Ge O O Mg Mg O O Ge O O Mg O O Ge Ge O O Mg O O Ge O O Mg Mg O O Ge O O Mg O O Ge Ge O O Mg O O Ge O O Mg Mg O O Ge O O Mg O O Ge Ge O O Mg O O Ge O O Mg Mg O O Ge O O Mg O Ge O O O O O Nb Pr Pr Nb O O O O O O O O Nb Pr Pr Nb O O O O O O O O Nb Pr Pr Nb O O O O O O O O Nb Pr Pr Nb O O O O O O O O Nb Pr Pr Nb O O O O O O O O Nb Pr Pr Nb O O O O", "substrate_atoms": 100, "positions_from_the_learned_potential_A": [[1.68, 5.55, 6.62], [1.19, 3.92, 7.34], [2.55, 3.04, 6.77], [4.29, 3.78, 7.11], [6.07, 4.42, 7.16], [3.2, 0.27, 7.16], [2.7, 6.55, 7.59], [0.54, 2.02, 8.02], [3.96, 5.46, 8.14], [5.9, 6.15, 8.31], [2.56, 1.68, 8.29], [4.33, 2.67, 8.78], [1.45, 6.85, 8.9], [5.74, 1.67, 9.1], [5.25, 0.05, 9.36], [1.73, 4.05, 9.26], [3.77, 4.41, 9.84], [5.75, 5.1, 10.09], [2.49, 1.11, 10.39], [0.5, 4.01, 10.52], [1.96, 7.21, 10.56], [6.37, 2.36, 10.71], [3.24, 6.09, 10.96], [5.23, 6.8, 11.15], [0.62, 7.35, 11.61], [3.63, 3.45, 11.57], [3.27, 1.82, 11.85], [1.03, 4.45, 12.17], [4.48, 0.65, 12.31], [6.46, 1.31, 12.55], [3.06, 4.98, 12.72], [5.03, 5.64, 12.96], [1.97, 1.84, 13.1], [6.24, 4.48, 13.42], [5.79, 2.84, 13.67], [2.57, 6.67, 13.71], [4.47, 7.27, 14.09], [6.27, 0.19, 14.32], [3.16, 3.95, 14.62], [1.21, 6.83, 14.74], [2.46, 2.29, 14.78], [0.51, 5.17, 14.9], [3.74, 1.18, 15.2], [5.72, 1.84, 15.43], [1.1, 2.45, 15.8], [4.4, 6.27, 15.85], [3.96, 4.64, 16.09], [1.71, 7.28, 16.42], [5.17, 3.48, 16.56], [0.62, 4.13, 16.8], [3.55, 0.06, 16.97], [5.52, 0.72, 17.2], [2.65, 4.66, 17.35], [0.41, 7.3, 17.67], [6.48, 5.67, 17.92], [3.06, 1.75, 17.96], [4.96, 2.35, 18.33], [0.43, 3.02, 18.56], [3.85, 6.77, 18.87], [1.71, 1.91, 18.98], [3.15, 5.11, 19.03], [1.0, 0.25, 19.14], [4.42, 4.0, 19.45], [6.41, 4.67, 19.68], [1.79, 5.27, 20.05], [4.89, 1.35, 20.09], [4.64, 7.46, 20.34], [2.2, 2.36, 20.66], [5.85, 6.3, 20.81], [1.31, 6.96, 21.04], [4.23, 2.89, 21.21], [6.21, 3.54, 21.45], [3.33, 7.49, 21.59], [0.91, 2.41, 21.91], [0.57, 0.77, 22.23], [3.78, 4.59, 22.21], [5.67, 5.17, 22.61], [1.14, 5.89, 22.83], [4.33, 1.8, 23.02], [2.42, 4.78, 23.21], [3.67, 0.16, 23.25], [1.68, 3.14, 23.37], [5.11, 6.82, 23.77], [0.57, 7.56, 23.94], [2.46, 0.21, 24.54], [5.59, 4.09, 24.38], [4.95, 2.51, 24.58], [2.93, 5.14, 24.88], [6.31, 1.49, 25.0], [1.43, 2.69, 25.37], [5.03, 5.56, 25.57], [0.38, 6.47, 25.63], [3.52, 2.35, 25.57], [1.76, 5.55, 26.22], [1.24, 4.03, 26.78], [4.6, 0.5, 27.09], [6.48, 0.31, 26.76], [1.58, 1.44, 26.94], [3.04, 0.66, 26.37], [2.74, 6.74, 27.04], [4.29, 3.42, 47.14], [2.78, 1.04, 46.14], [0.48, 3.0, 46.03], [0.5, 7.45, 45.91], [1.14, 1.35, 45.42], [4.7, 7.34, 45.4], [1.36, 5.16, 45.36], [4.78, 3.37, 45.48], [5.57, 5.1, 45.16], [5.26, 1.61, 44.64], [3.1, 3.74, 44.62], [2.74, 6.77, 44.11], [1.37, 1.58, 43.57], [0.98, 4.89, 43.02], [5.25, 6.86, 43.02], [5.06, 3.6, 42.55], [5.85, 5.25, 42.2], [2.68, 3.26, 42.28], [5.92, 1.32, 42.2], [2.9, 7.1, 42.27], [3.53, 0.98, 41.86], [3.52, 5.51, 41.47], [1.23, 7.35, 41.5], [0.72, 2.92, 40.87], [6.03, 5.49, 40.36], [5.56, 0.97, 39.75], [3.27, 2.85, 39.81], [3.21, 7.39, 39.35], [3.88, 1.26, 39.01], [0.86, 7.05, 39.04], [4.09, 5.09, 38.99], [0.87, 3.12, 39.02], [1.73, 4.74, 38.67], [1.48, 1.54, 38.22], [5.72, 3.42, 38.28], [5.43, 6.65, 37.67], [4.04, 1.47, 37.17], [3.76, 4.7, 36.56], [1.47, 6.58, 36.62], [1.22, 3.37, 36.16], [2.08, 4.99, 35.82], [5.38, 3.03, 35.85], [2.09, 1.07, 35.8], [5.59, 6.85, 35.83], [6.25, 0.72, 35.48], [6.2, 5.26, 35.03], [3.91, 7.15, 35.08], [3.43, 2.63, 34.48], [2.23, 5.2, 33.98], [1.76, 0.75, 33.36], [6.07, 2.65, 33.46], [5.95, 7.12, 32.94], [0.07, 1.03, 32.63], [3.58, 6.8, 32.64], [0.29, 4.82, 32.45], [3.58, 2.9, 32.64], [4.46, 4.51, 32.3], [4.27, 1.31, 31.91], [2.02, 3.27, 31.73], [1.59, 6.52, 31.27], [0.25, 1.42, 30.84], [6.36, 4.41, 29.99], [4.28, 6.42, 30.21], [4.03, 3.0, 29.36], [4.68, 4.77, 29.2], [1.62, 2.92, 29.15], [4.86, 0.79, 29.55], [1.95, 6.77, 29.47], [2.55, 0.7, 29.41], [2.56, 5.04, 29.0], [0.38, 7.2, 28.57], [4.98, 5.01, 27.44]], "relaxed_positions_A": [[1.68, 5.55, 6.62], [1.19, 3.92, 7.34], [2.55, 3.04, 6.77], [4.29, 3.78, 7.11], [6.07, 4.42, 7.16], [3.2, 0.27, 7.16], [2.7, 6.55, 7.59], [0.54, 2.02, 8.02], [3.96, 5.46, 8.14], [5.9, 6.15, 8.31], [2.56, 1.68, 8.29], [4.33, 2.67, 8.78], [1.45, 6.85, 8.9], [5.74, 1.67, 9.1], [5.25, 0.05, 9.36], [1.73, 4.05, 9.26], [3.77, 4.41, 9.84], [5.75, 5.1, 10.09], [2.49, 1.11, 10.39], [0.5, 4.01, 10.52], [1.96, 7.21, 10.56], [6.37, 2.36, 10.71], [3.24, 6.09, 10.96], [5.23, 6.8, 11.15], [0.62, 7.35, 11.61], [3.63, 3.45, 11.57], [3.27, 1.82, 11.85], [1.03, 4.45, 12.17], [4.48, 0.65, 12.31], [6.46, 1.31, 12.55], [3.06, 4.98, 12.72], [5.03, 5.64, 12.96], [1.97, 1.84, 13.1], [6.24, 4.48, 13.42], [5.79, 2.84, 13.67], [2.57, 6.67, 13.71], [4.47, 7.27, 14.09], [6.27, 0.19, 14.32], [3.16, 3.95, 14.62], [1.21, 6.83, 14.74], [2.46, 2.29, 14.78], [0.51, 5.17, 14.9], [3.74, 1.18, 15.2], [5.72, 1.84, 15.43], [1.1, 2.45, 15.8], [4.4, 6.27, 15.85], [3.96, 4.64, 16.09], [1.71, 7.28, 16.42], [5.17, 3.48, 16.56], [0.62, 4.13, 16.8], [3.55, 0.06, 16.97], [5.52, 0.72, 17.2], [2.65, 4.66, 17.35], [0.41, 7.3, 17.67], [6.48, 5.67, 17.92], [3.06, 1.75, 17.96], [4.96, 2.35, 18.33], [0.43, 3.02, 18.56], [3.85, 6.77, 18.87], [1.71, 1.91, 18.98], [3.15, 5.11, 19.03], [1.0, 0.25, 19.14], [4.42, 4.0, 19.45], [6.41, 4.67, 19.68], [1.79, 5.27, 20.05], [4.89, 1.35, 20.09], [4.64, 7.46, 20.34], [2.2, 2.36, 20.66], [5.85, 6.3, 20.81], [1.31, 6.96, 21.04], [4.23, 2.89, 21.21], [6.21, 3.54, 21.45], [3.33, 7.49, 21.59], [0.91, 2.41, 21.92], [0.56, 0.76, 22.21], [3.77, 4.59, 22.19], [5.67, 5.16, 22.63], [1.14, 5.88, 22.81], [4.34, 1.8, 23.01], [2.42, 4.78, 23.22], [3.67, 0.17, 23.26], [1.68, 3.13, 23.37], [5.11, 6.82, 23.76], [0.58, 7.55, 23.95], [2.45, 0.21, 24.52], [5.58, 4.09, 24.38], [4.95, 2.51, 24.59], [2.93, 5.12, 24.88], [6.32, 1.49, 25.0], [1.44, 2.68, 25.39], [5.04, 5.55, 25.6], [0.39, 6.46, 25.62], [3.52, 2.34, 25.57], [1.76, 5.53, 26.24], [1.25, 4.01, 26.79], [4.62, 0.52, 27.11], [6.5, 0.29, 26.78], [1.58, 1.44, 26.95], [3.05, 0.66, 26.41], [2.78, 6.72, 27.01], [4.33, 3.41, 47.06], [2.82, 1.03, 46.06], [0.52, 2.99, 45.95], [0.54, 7.44, 45.83], [1.18, 1.33, 45.34], [4.74, 7.33, 45.32], [1.4, 5.14, 45.28], [4.82, 3.35, 45.4], [5.61, 5.08, 45.08], [5.3, 1.59, 44.56], [3.14, 3.72, 44.54], [2.78, 6.76, 44.03], [1.41, 1.57, 43.49], [1.02, 4.88, 42.94], [5.29, 6.85, 42.94], [5.1, 3.58, 42.47], [5.89, 5.24, 42.12], [2.72, 3.24, 42.2], [5.96, 1.31, 42.12], [2.94, 7.09, 42.19], [3.58, 0.97, 41.78], [3.56, 5.49, 41.39], [1.27, 7.34, 41.42], [0.76, 2.9, 40.79], [6.08, 5.47, 40.28], [5.6, 0.96, 39.67], [3.31, 2.84, 39.73], [3.26, 7.38, 39.27], [3.93, 1.25, 38.93], [0.9, 7.03, 38.96], [4.13, 5.07, 38.91], [0.91, 3.11, 38.94], [1.78, 4.72, 38.59], [1.52, 1.52, 38.14], [5.76, 3.4, 38.2], [5.47, 6.63, 37.59], [4.08, 1.46, 37.09], [3.8, 4.68, 36.48], [1.51, 6.56, 36.54], [1.26, 3.36, 36.08], [2.12, 4.98, 35.74], [5.42, 3.01, 35.77], [2.14, 1.05, 35.72], [5.63, 6.84, 35.75], [6.3, 0.71, 35.4], [6.24, 5.25, 34.95], [3.96, 7.13, 35.0], [3.48, 2.61, 34.4], [2.28, 5.18, 33.9], [1.8, 0.74, 33.29], [6.08, 2.64, 33.37], [5.99, 7.1, 32.87], [0.11, 1.02, 32.57], [3.62, 6.78, 32.62], [0.33, 4.81, 32.45], [3.63, 2.89, 32.57], [4.49, 4.51, 32.19], [4.29, 1.27, 31.85], [2.05, 3.24, 31.69], [1.63, 6.5, 31.26], [0.29, 1.4, 30.76], [6.42, 4.4, 29.97], [4.28, 6.42, 30.18], [4.07, 2.98, 29.39], [4.73, 4.75, 29.21], [1.67, 2.9, 29.19], [4.89, 0.75, 29.54], [1.98, 6.74, 29.47], [2.58, 0.68, 29.34], [2.59, 5.03, 28.96], [0.39, 7.16, 28.57], [5.01, 4.96, 27.45]], "largest_force_eV_per_A": 0.023}, "notes_on_the_results": {"warnings": ["MgGeO₃'s bare levels, and so the dipole, are those of its partly filled plane, and may be far from a real surface's. So may the line-up, where the crystals hardly bond.", "The joined cell has rearranged, moving an atom of Ge in MgGeO₃ by 1.4 Å, and another search could end elsewhere.", "In the joined cell, through much of the slab of PrNbO₄, some distances between neighbours have changed by about 0.3 Å beyond any strain, so it may no longer have the structure that is named."]}, "run_times": ["structure search with the learned potential PET-MAD and D3 (172 atoms): 456 s on 16 vCPUs (Intel Xeon).", "r²SCAN+rVV10 potentials and edges of a bulk crystal in our DFT code, 2 runs (12 to 20 atoms): 7 s each on 16 vCPUs (AMD EPYC).", "HSE06 band edges of a bulk crystal in our DFT code (20 atoms): 10 s on 16 vCPUs (AMD EPYC).", "HSE06 band edges of a bulk crystal in our DFT code (12 atoms): 40 s on 16 vCPUs (AMD EPYC).", "r²SCAN+rVV10 relaxation of a slab in our DFT code, 3 runs (72 to 172 atoms): 65 to 679 s each on 16 vCPUs (AMD EPYC, Intel Xeon).", "r²SCAN+rVV10 single point of a slab in our DFT code, 3 runs (72 to 172 atoms): 54 to 262 s each on 16 vCPUs (AMD EPYC)."]}